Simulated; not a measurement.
{"formula": "FrGdCdTe3", "space_group": "Cmcm", "property": "Bader charges", "method": {"name": "r²SCAN+rVV10, with Bader's analysis of the density", "program": "our DFT code", "known_error": "In our tests on over 100 crystals, our DFT code's and VASP's mean charges of an element differed by 0.01 e in the median, and by about 0.3 e at most, in perchlorates, where our DFT code's match a calculation with all the electrons."}, "notes": ["Sites are numbered by element in the order of the structure's list, and are given only where an element's atoms differ by 0.05 e or more.", "A Bader charge is not an oxidation state: in a salt it's usually smaller, and in an alloy it also counts how the atoms share the space.", "Our own script averages the atoms' charges, and gives any maximum of the density on a bond between two like atoms of a non-metal or metalloid to those atoms.", "The values leave out spin–orbit coupling.", "The remaining notes are on the crystal's structure and ground state.", "Nearly all the compounds of Fr from which the hull is built are copies of like elements' compounds, so a missing competing phase is likelier than usual.", "The gap in r²SCAN+rVV10 is typically 20 to 30% too narrow, by our tests.", "With spin–orbit coupling a gap in r²SCAN+rVV10 is usually too narrow, so it needn't be nearer the real one than the gap without.", "r²SCAN+rVV10 can choose the wrong magnetic order, or give one to a crystal that really has none."], "caution": "The crystal's structure or ground state is in some doubt; see the notes after the results.", "structure": {"cell": {"a": 4.527, "b": 17.049, "c": 11.861}, "sites": [["Fr", "4c", 0, 0.2529, 0.25], ["Gd", "4a", 0, 0, 0], ["Cd", "4c", 0, 0.541, 0.25], ["Te", "4c", 0, 0.938, 0.25], ["Te", "8f", 0, 0.3767, 0.5464]], "relaxed_in": "r²SCAN+rVV10", "starting_structure": "a guess, made by putting other elements into another crystal's structure, with its cell estimated from like compounds, by learned potentials and a fit to DFT's volumes"}, "values": {"mean_charges_e": {"Fr": 0.79, "Gd": 1.77, "Cd": 0.48, "Te": -1.01}, "charges_of_unlike_sites_e": {"Te1": -0.96, "Te2": -1.04}, "mean_basin_volumes_Å3": {"Fr": 44.1, "Gd": 18.9, "Cd": 22.4, "Te": 47.8}}, "ground_state": {"method": "r²SCAN+rVV10", "program": "our DFT code", "energy_above_hull_meV_per_atom": 0, "magnetic_order": "antiferromagnetic"}, "notes_on_the_results": {"notes": ["The remaining notes are on the crystal's structure and ground state.", "The ground state's band edges weren't searched for again with spin–orbit coupling, so its gap with that may be too wide."]}, "run_times": {"this_property": ["Our DFT code, r²SCAN+rVV10 single point with Bader charges (24 atoms, 48 k-points, spin-polarised): 4.4 min on 16 vCPUs (Intel Xeon)."]}}